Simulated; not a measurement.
{"formula": "RaGdAuSe3", "space_group": "Cmcm", "property": "magnetic ground state among collinear orders", "method": {"name": "r²SCAN+rVV10", "program": "dft", "known_error": "On compounds whose moments are Gd's in our tests, it told rightly whether a magnet has a net moment or is an antiferromagnet in 74 of 88, and gave a net moment to 14 of the 68 antiferromagnets."}, "notes": ["The moments are spins alone, and a site's is that within a sphere whose radius is about 0.4 of its atom's shortest bond.", "The values with spin–orbit coupling rest on a further run, with no atom moved and the spins started along c. All the others leave it out.", "Nearly all the compounds of Ra from which the hull is built are copies of like elements' compounds, so a missing competing phase is likelier than usual.", "The gap in r²SCAN+rVV10 is typically 20 to 30% too narrow, by our tests."], "caution": "Some of these results are doubtful; see the notes after them.", "values": {"magnetic_order": "antiferromagnetic", "kind_of_order_is_decided_in_this_method": true, "net_moment_μB_per_formula_unit": 0.0, "site_moments_μB": {"Gd": [6.98, -6.98]}, "with_spin_orbit": {"sizes_of_spin_moments_μB": {"Gd": 6.95}}, "without_it_on_the_same_k_points": {"sizes_of_spin_moments_μB": {"Gd": 6.98}}, "list_of_orders": [{"order": "the ground state's order (spins opposed in all of the Gd–Gd pairs at 4.27 Å, half at 5.38 Å and half at 7.51 Å)", "energy_meV_per_magnetic_atom": -1.0}, {"order": "spins opposed in all of the Gd–Gd pairs at 4.27 Å, all at 5.38 Å and half at 7.51 Å", "energy_meV_per_magnetic_atom": -0.9}, {"order": "spins opposed in all of the Gd–Gd pairs at 4.27 Å, none at 5.38 Å and half at 7.51 Å", "energy_meV_per_magnetic_atom": -0.7}, {"order": "spins opposed in none of the Gd–Gd pairs at 4.27 Å, all at 5.38 Å and all at 7.51 Å", "energy_meV_per_magnetic_atom": -0.6}, {"order": "parallel spins", "energy_meV_per_magnetic_atom": 0}]}, "structure": {"cell": {"a": 4.272, "b": 14.402, "c": 10.761}, "sites": [["Ra", "4c", 0, 0.2502, 0.25], ["Gd", "4a", 0, 0, 0], ["Au", "4c", 0, 0.5378, 0.25], ["Se", "4c", 0, 0.926, 0.25], ["Se", "8f", 0, 0.3639, 0.5481]], "relaxed_in": "r²SCAN+rVV10", "starting_structure": "a guess, made by putting other elements into another crystal's structure, with its cell estimated from like compounds, by learned potentials and a fit to DFT's volumes"}, "ground_state": {"method": "r²SCAN+rVV10", "program": "dft", "energy_above_hull_meV_per_atom": 0}, "notes_on_the_results": {"notes": ["By their coarse meshes of k-points, the list's energies can be several meV off.", "Spins are opposed in all of the Gd–Gd pairs at 4.27 Å and in half at 5.38 Å. The spins form (111) layers 1.9 Å apart, two up and two down.", "This is the lowest state found from nine collinear starts. The list's distances and energies, per Gd, are from rougher runs with fewer k-points, on the structure relaxed from parallel spins. With the full k-points, and relaxed only where that promised a gain, this state lies 0.5 meV per Gd below parallel spins. Relaxing this order promised next to no gain, so its structure is the one to which the parallel start relaxed. The list leaves out further states, from −0.4 up."]}}